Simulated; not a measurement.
{"title": "A molecule breaks one of a surface atom's bonds (the etchant: HF; the proton's relay: NH₃; the surface: amorphous Si₃N₄ with 4.3 F and 4.3 NH per nm²; the site: 2; the bond: to *N (a back bond); the atom's end groups: F₂; the atom's bonds to the solid: 2; the earlier steps: 1 × HF)", "sort": "a molecule breaks one of a surface atom's bonds", "series": [{"series": "A molecule breaks one of a surface atom's bonds (the etchant: HF; the surface: amorphous Si₃N₄ with 4.3 F and 4.3 NH per nm²; the site: 2; the bond: to *N (a back bond); the atom's end groups: F₂; the atom's bonds to the solid: 2; the earlier steps: 1 × HF)", "what_changes": "the proton's relay", "here": "NH₃"}, {"series": "A molecule breaks one of a surface atom's bonds (the etchant: HF; the proton's relay: NH₃; the atom's end groups: F₂; the atom's bonds to the solid: 2; the earlier steps: 1 × HF; the kind of bond: one to the solid)", "what_changes": "the surface and its site, and where an atom has unlike bonds the one that breaks", "here": "amorphous Si₃N₄ with 4.3 F and 4.3 NH per nm²; site 2; (*N)₂SiF₂; bond to *N (a back bond)"}, {"series": "A molecule breaks one of a surface atom's bonds (the etchant: HF; the proton's relay: NH₃; the surface: amorphous Si₃N₄ with 4.3 F and 4.3 NH per nm²; the site: 2; the atom's end groups at first: F; the kind of bond: one to the solid; the earlier steps' gas: HF)", "what_changes": "the number of earlier steps on that atom, and where an atom has unlike bonds the one that breaks", "here": "1, (*N)₂SiF₂, bond to *N (a back bond)"}], "method": "The structures were to be converged with r²SCAN+rVV10 on a slab, in VASP 6.6.1, after any search for them with a learned potential.", "no_result": "The potential found no product of an earlier step that holds together. ", "run_times": ["search for the lowest product with the learned potential PET-MAD and D3(BJ), 2 runs (97 atoms): 354 to 442 s each on 16 vCPUs (AMD EPYC, Intel Xeon)."]}